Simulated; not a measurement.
{"material": "P4₂/mnm TiO₂(100) on P2₁3 FeSi(100)", "family": "junctions of semiconductors and insulators", "design": {"substrate": "FeSi", "film": "TiO2", "fit": 1}, "method": "One abrupt interface between two stoichiometric slabs in vacuum, at 0 K, with the film strained to the substrate. Indices are on the axes of each space group's standard setting. Each crystal was relaxed beforehand in r²SCAN+rVV10 in VASP. The learned potential PET-MAD ranked its faces and endings, and with D3 chose the arrangement, and but for magnetic metals and some other magnets set the film's thinning and inner displacements and each slab's far face, which DFT holds as they are. r²SCAN+rVV10 in our DFT code (PAW, 480 eV, dipole correction) relaxed up to 6 Å on each side of the interface, and the same atoms of each slab alone, for up to three pairs of endings. The values are those of the pair with the highest work of separation less the cost of its two cuts, which is the potential's less what the bare slabs gain in DFT. Band edges are those of the unstrained bulk crystals in HSE06, plus any spin–orbit shift from r²SCAN in VASP, lined up by the atoms' potentials in each slab's middle, and followed to the interface along any field there.", "check_against_measurements": {"summary": "The valence offsets were compared with published measurements on 103 pairs, whatever face was measured, and the conduction offsets on 40, many of them derived from measured gaps. They were 0.91 and 0.93 eV off (root mean square). Half of the valence offsets were within 0.38 eV, but 19 missed by over 1 eV, and the worst by 3.9 eV. Sorted afterwards, those with a face that is said to be made neutral by a partly filled plane, or with a warning of a field, did no better than predicting no change, and those with a gap of over 6 eV were about 1.2 eV off. The work and the dipole are unchecked. About a fifth of the library was added after this comparison: most of its magnets, ordered alloys and semimetals, every crystal of over 24 atoms, and those with Pr, Nd or a noble gas.", "properties": {"valence offset": {"bar": "missed, with a mean error in a change of 0.92 eV, against a bar of 0.35 and 1.76 for predicting no change", "least_change_taken_as_resolved": "0.95 eV"}, "conduction offset": {"bar": "missed, with a mean error in a change of 0.70 eV, against a bar of 0.35 and 1.42 for predicting no change", "least_change_taken_as_resolved": "0.95 eV"}}}, "warnings": ["FeSi is taken to have no magnetic order, and so has no spin here, whether or not r²SCAN would give it a moment.", "Nothing tests how far the two crystals would react in time, or whether this interface could be grown. Other faces, endings or oxygen contents can give very different values."], "caution": "Some of these results are doubtful; see the notes after them.", "substrate": {"formula": "FeSi", "space_group": "P2_13", "lattice_lengths_A": [4.399, 4.399, 4.399], "face": "(100)", "cells_in_the_ending": 1, "outer_planes_before_relaxing": "FeSi, FeSi at 0.9 Å, FeSi at 2.2 Å", "on_the_relaxed_bare_face": "each element's outermost atom lies at a depth of 0.0 Å for Si and 0.0 Å for Fe", "hse06_gap_eV": 1.46, "r2scan_rvv10_gap_without_spin_orbit_coupling_eV": 0.33, "spin_orbit_coupling_included": false, "bare_ionisation_energy_eV": 5.31, "bare_electron_affinity_eV": 3.86}, "film": {"formula": "TiO2", "space_group": "P4_2/mnm", "lattice_lengths_A": [4.587, 4.587, 2.957], "face": "(100)", "cells_in_the_ending": 1, "outer_planes_before_relaxing": "O, Ti at 0.9 Å, O at 1.8 Å, O at 2.3 Å", "on_the_relaxed_bare_face": "each element's outermost atom lies at a depth of 0.0 Å for O and 1.0 Å for Ti", "note": "The lattice lengths are the unstrained crystal's, and the bare levels the strained film's.", "hse06_gap_eV": 3.37, "r2scan_rvv10_gap_without_spin_orbit_coupling_eV": 2.21, "spin_orbit_coupling_included": false, "bare_ionisation_energy_eV": 8.34, "bare_electron_affinity_eV": 4.97}, "fit": "3 cells of TiO₂(100) on 2 of FeSi(100), with [010] along [010], in 38.7 Å² and 160 atoms; the film is strained by −0.8% and −4.1% in the plane and +3.1% along its normal", "values": {"valence_offset_eV": -2.37, "conduction_offset_eV": -0.45, "work_of_separation_J_per_m2": 1.38, "shortest_distance_across_A": 1.74, "interface_dipole_eV": 0.66, "alignment": "staggered (type II), with the lower conduction edge in TiO₂ and the higher valence edge in FeSi"}, "standard_errors": {"valence_offset_eV": 0.2, "conduction_offset_eV": 0.2, "interface_dipole_eV": 0.2}, "definitions": {"valence_offset_eV": "The film's valence edge less the substrate's.", "conduction_offset_eV": "The film's conduction edge less the substrate's.", "work_of_separation_J_per_m2": "The energy to part the interface into two relaxed slabs, with the film still strained.", "shortest_distance_across_A": "The shortest distance between an atom of the substrate and one of the film.", "interface_dipole_eV": "How far joining raises the film's levels against the substrate's, from where a common vacuum level puts them.", "standard_errors": "Rough allowances for tied endings, a field in a slab, charge in r²SCAN's bands or a semimetal's gap on the k-mesh. They aren't statistical, and leave out the method's own error."}, "search": ["the learned potential PET-MAD, with D3's dispersion, relaxed 32 placings, and has a work of separation of 1.72 J/m² for this one", "FeSi ends, before relaxing and in one cell of its face, in FeSi, FeSi at 0.9 Å, FeSi at 2.2 Å", "TiO₂ ends, before relaxing and in one cell of its face, in O, Ti at 0.9 Å, O at 1.8 Å, O at 2.3 Å"], "other_endings": [], "bonding": "shortest distance across 1.74 Å (O–Si, the film's atom first); contacts within 1.17 times their covalent radii and 0.7 Å of both atoms' shortest: O–Si 5.2 per nm² at 1.74–1.76 Å, O–Fe 7.8 per nm² at 1.93–2.13 Å, Ti–Fe 5.2 per nm² at 2.38–2.52 Å, Ti–Si 2.6 per nm² at 3.07 Å", "structure": {"cell_A": [[4.399, 0.0, 0.0], [0.0, 8.797, 0.0], [0.0, 0.0, 56.0]], "symbols": "Fe Si Si Fe Fe Si Si Fe Fe Si Si Fe Fe Si Si Fe Fe Si Si Fe Fe Si Si Fe Fe Si Si Fe Fe Si Si Fe Fe Si Si Fe Fe Si Si Fe Fe Si Si Fe Fe Si Si Fe Fe Si Si Fe Fe Si Si Fe Fe Si Si Fe Fe Si Si Fe Fe Si Si Fe Fe Si Si Fe Fe Si Si Fe Fe Si Si Fe Fe Si Si Fe Fe Si Si Fe O Ti O O Ti O O Ti O O Ti O O Ti O O Ti O O Ti O O Ti O O Ti O O Ti O O Ti O O Ti O O Ti O O Ti O O Ti O O Ti O O Ti O O Ti O O Ti O O Ti O O Ti O O Ti O O Ti O O Ti O", "substrate_atoms": 88, "positions_from_the_learned_potential_A": [[1.69, 2.61, 6.81], [3.88, 1.78, 6.78], [1.8, 0.4, 7.44], [3.94, 3.94, 7.65], [0.48, 1.69, 8.88], [2.6, 2.6, 8.92], [0.4, 3.99, 9.75], [2.69, 0.49, 9.84], [1.71, 2.69, 11.04], [3.99, 1.8, 11.13], [1.8, 0.4, 11.93], [3.9, 3.9, 12.02], [0.5, 1.7, 13.23], [2.6, 2.6, 13.33], [0.4, 4.0, 14.13], [2.7, 0.5, 14.22], [1.7, 2.7, 15.43], [4.0, 1.8, 15.52], [1.8, 0.4, 16.33], [3.9, 3.9, 16.42], [0.5, 1.7, 17.63], [2.6, 2.6, 17.72], [0.4, 4.0, 18.53], [2.7, 0.5, 18.62], [1.7, 2.7, 19.83], [4.0, 1.8, 19.92], [1.8, 0.4, 20.73], [3.9, 3.9, 20.82], [0.5, 1.7, 22.03], [2.6, 2.6, 22.12], [0.4, 4.0, 22.93], [2.7, 0.5, 23.02], [1.7, 2.7, 24.23], [4.0, 1.8, 24.32], [1.8, 0.4, 25.12], [3.9, 3.91, 25.21], [0.5, 1.69, 26.4], [2.61, 2.59, 26.49], [0.39, 3.99, 27.3], [2.69, 0.5, 27.43], [1.72, 2.66, 28.54], [4.03, 1.82, 28.71], [1.6, 0.49, 29.53], [3.92, 3.9, 29.52], [1.69, 7.01, 6.81], [3.88, 6.18, 6.78], [1.8, 4.8, 7.44], [3.94, 8.34, 7.65], [0.48, 6.09, 8.88], [2.6, 7.0, 8.92], [0.4, 8.39, 9.75], [2.69, 4.89, 9.84], [1.71, 7.09, 11.04], [3.99, 6.2, 11.13], [1.8, 4.8, 11.93], [3.9, 8.3, 12.02], [0.5, 6.1, 13.23], [2.6, 7.0, 13.33], [0.4, 8.4, 14.13], [2.7, 4.9, 14.22], [1.7, 7.09, 15.43], [4.0, 6.2, 15.52], [1.8, 4.8, 16.33], [3.9, 8.3, 16.42], [0.5, 6.1, 17.63], [2.6, 7.0, 17.72], [0.4, 8.4, 18.53], [2.7, 4.9, 18.62], [1.7, 7.09, 19.83], [4.0, 6.2, 19.92], [1.8, 4.8, 20.73], [3.9, 8.3, 20.82], [0.5, 6.1, 22.03], [2.6, 7.0, 22.12], [0.4, 8.4, 22.93], [2.7, 4.9, 23.02], [1.7, 7.09, 24.23], [4.0, 6.2, 24.32], [1.8, 4.81, 25.12], [3.9, 8.3, 25.22], [0.5, 6.11, 26.42], [2.6, 7.0, 26.53], [0.41, 8.39, 27.32], [2.68, 4.91, 27.42], [1.72, 7.08, 28.62], [4.05, 6.17, 28.71], [1.61, 4.74, 29.55], [3.88, 8.36, 29.52], [1.03, 2.71, 49.22], [1.58, 4.17, 48.27], [2.78, 2.72, 47.51], [0.48, 4.18, 46.81], [3.83, 2.71, 45.97], [2.97, 4.18, 45.11], [0.78, 2.71, 44.47], [1.66, 4.18, 43.59], [2.56, 2.71, 42.71], [0.36, 4.18, 42.12], [3.86, 2.71, 41.23], [2.96, 4.17, 40.34], [0.75, 2.71, 39.75], [1.66, 4.18, 38.86], [2.56, 2.71, 37.97], [0.36, 4.18, 37.38], [3.86, 2.71, 36.5], [2.93, 4.16, 35.59], [0.72, 2.69, 34.94], [1.66, 4.15, 34.13], [2.57, 2.71, 33.17], [0.39, 4.11, 32.56], [3.82, 2.76, 31.61], [2.64, 4.42, 30.93], [1.03, 5.64, 49.22], [1.58, 7.11, 48.27], [2.78, 5.65, 47.51], [0.48, 7.11, 46.81], [3.83, 5.64, 45.97], [2.97, 7.11, 45.11], [0.78, 5.64, 44.47], [1.66, 7.11, 43.59], [2.56, 5.65, 42.71], [0.36, 7.11, 42.12], [3.86, 5.64, 41.23], [2.96, 7.1, 40.34], [0.75, 5.64, 39.75], [1.66, 7.11, 38.86], [2.56, 5.65, 37.97], [0.36, 7.11, 37.38], [3.86, 5.64, 36.5], [2.93, 7.11, 35.64], [0.72, 5.62, 34.97], [1.63, 7.12, 34.25], [2.63, 5.65, 33.31], [0.56, 7.06, 32.62], [3.84, 5.65, 31.93], [3.3, 7.08, 30.84], [1.03, 8.58, 49.22], [1.58, 1.24, 48.27], [2.78, 8.58, 47.51], [0.48, 1.24, 46.81], [3.83, 8.58, 45.97], [2.97, 1.25, 45.11], [0.78, 8.58, 44.47], [1.66, 1.24, 43.59], [2.56, 8.58, 42.71], [0.36, 1.24, 42.12], [3.86, 8.57, 41.23], [2.96, 1.24, 40.34], [0.75, 8.57, 39.75], [1.66, 1.24, 38.86], [2.56, 8.58, 37.97], [0.36, 1.24, 37.38], [3.86, 8.57, 36.5], [2.92, 1.25, 35.59], [0.69, 8.61, 34.92], [1.72, 1.29, 34.11], [2.63, 8.56, 33.31], [0.48, 1.33, 32.35], [3.95, 8.54, 32.01], [2.76, 0.79, 30.8]], "relaxed_positions_A": [[1.69, 2.61, 6.81], [3.88, 1.78, 6.78], [1.8, 0.4, 7.44], [3.94, 3.94, 7.65], [0.48, 1.69, 8.88], [2.6, 2.6, 8.92], [0.4, 3.99, 9.75], [2.69, 0.49, 9.84], [1.71, 2.69, 11.04], [3.99, 1.8, 11.13], [1.8, 0.4, 11.93], [3.9, 3.9, 12.02], [0.5, 1.7, 13.23], [2.6, 2.6, 13.33], [0.4, 4.0, 14.13], [2.7, 0.5, 14.22], [1.7, 2.7, 15.43], [4.0, 1.8, 15.52], [1.8, 0.4, 16.33], [3.9, 3.9, 16.42], [0.5, 1.7, 17.63], [2.6, 2.6, 17.72], [0.4, 4.0, 18.53], [2.7, 0.5, 18.62], [1.7, 2.7, 19.83], [4.0, 1.8, 19.92], [1.8, 0.4, 20.73], [3.9, 3.9, 20.82], [0.5, 1.7, 22.03], [2.6, 2.6, 22.12], [0.4, 4.0, 22.93], [2.7, 0.5, 23.02], [1.7, 2.7, 24.23], [4.0, 1.8, 24.32], [1.8, 0.4, 25.13], [3.9, 3.91, 25.21], [0.49, 1.7, 26.4], [2.6, 2.6, 26.51], [0.4, 3.99, 27.31], [2.69, 0.5, 27.44], [1.72, 2.66, 28.55], [4.04, 1.81, 28.72], [1.61, 0.48, 29.57], [3.91, 3.89, 29.58], [1.69, 7.01, 6.81], [3.88, 6.18, 6.78], [1.8, 4.8, 7.44], [3.94, 8.34, 7.65], [0.48, 6.09, 8.88], [2.6, 7.0, 8.92], [0.4, 8.39, 9.75], [2.69, 4.89, 9.84], [1.71, 7.09, 11.04], [3.99, 6.2, 11.13], [1.8, 4.8, 11.93], [3.9, 8.3, 12.02], [0.5, 6.1, 13.23], [2.6, 7.0, 13.33], [0.4, 8.4, 14.13], [2.7, 4.9, 14.22], [1.7, 7.09, 15.43], [4.0, 6.2, 15.52], [1.8, 4.8, 16.33], [3.9, 8.3, 16.42], [0.5, 6.1, 17.63], [2.6, 7.0, 17.72], [0.4, 8.4, 18.53], [2.7, 4.9, 18.62], [1.7, 7.09, 19.83], [4.0, 6.2, 19.92], [1.8, 4.8, 20.73], [3.9, 8.3, 20.82], [0.5, 6.1, 22.03], [2.6, 7.0, 22.12], [0.4, 8.4, 22.93], [2.7, 4.9, 23.02], [1.7, 7.09, 24.23], [4.0, 6.2, 24.32], [1.8, 4.8, 25.13], [3.9, 8.3, 25.22], [0.49, 6.11, 26.41], [2.6, 7.01, 26.53], [0.42, 8.4, 27.32], [2.68, 4.91, 27.44], [1.72, 7.09, 28.61], [4.06, 6.17, 28.69], [1.61, 4.72, 29.56], [3.88, 8.33, 29.54], [1.03, 2.67, 49.27], [1.58, 4.13, 48.31], [2.77, 2.68, 47.55], [0.48, 4.14, 46.85], [3.83, 2.67, 46.02], [2.97, 4.14, 45.15], [0.78, 2.67, 44.51], [1.66, 4.14, 43.64], [2.56, 2.68, 42.75], [0.36, 4.14, 42.16], [3.86, 2.67, 41.27], [2.96, 4.13, 40.38], [0.75, 2.67, 39.79], [1.66, 4.14, 38.9], [2.56, 2.68, 38.02], [0.36, 4.14, 37.43], [3.86, 2.67, 36.54], [2.93, 4.13, 35.66], [0.73, 2.66, 35.0], [1.67, 4.11, 34.13], [2.58, 2.66, 33.24], [0.39, 4.07, 32.61], [3.81, 2.71, 31.65], [2.62, 4.41, 30.96], [1.03, 5.6, 49.27], [1.58, 7.07, 48.31], [2.77, 5.61, 47.55], [0.48, 7.07, 46.85], [3.83, 5.61, 46.02], [2.97, 7.07, 45.15], [0.78, 5.61, 44.51], [1.66, 7.07, 43.64], [2.56, 5.61, 42.75], [0.36, 7.07, 42.16], [3.86, 5.6, 41.27], [2.96, 7.06, 40.38], [0.75, 5.6, 39.79], [1.66, 7.07, 38.9], [2.56, 5.61, 38.02], [0.36, 7.07, 37.43], [3.86, 5.6, 36.54], [2.92, 7.07, 35.7], [0.71, 5.59, 35.02], [1.64, 7.07, 34.28], [2.64, 5.62, 33.35], [0.55, 7.03, 32.69], [3.85, 5.61, 31.93], [3.32, 7.06, 30.88], [1.03, 8.54, 49.27], [1.58, 1.2, 48.31], [2.77, 8.54, 47.55], [0.48, 1.21, 46.85], [3.83, 8.54, 46.02], [2.97, 1.21, 45.15], [0.78, 8.54, 44.51], [1.66, 1.2, 43.64], [2.56, 8.54, 42.75], [0.36, 1.21, 42.16], [3.86, 8.53, 41.27], [2.96, 1.2, 40.38], [0.75, 8.53, 39.79], [1.66, 1.2, 38.9], [2.56, 8.54, 38.02], [0.36, 1.21, 37.43], [3.86, 8.53, 36.54], [2.92, 1.21, 35.65], [0.69, 8.56, 34.99], [1.69, 1.25, 34.15], [2.63, 8.52, 33.36], [0.46, 1.29, 32.47], [3.95, 8.5, 32.05], [2.76, 0.78, 30.85]], "largest_force_eV_per_A": 0.075}, "notes_on_the_results": {"warnings": ["Alone, the slab of FeSi has states deep in its gap, as a face that isn't fully reconstructed does. Its bare levels, the dipole and the work may therefore be far from a real surface's, and so may the line-up where the crystals hardly bond.", "The slab of TiO₂ carries a field, by which its levels are put 0.21 eV lower at the interface than in its middle. The values are less sure for that.", "In r²SCAN's narrower gaps the two crystals' bands overlap, so charge that passes between them may make the offsets too small."]}, "run_times": ["structure search with the learned potential PET-MAD and D3 (160 atoms): 431 s on 16 vCPUs (AMD EPYC).", "r²SCAN+rVV10 potentials and edges of a bulk crystal in our DFT code, 2 runs (6 to 8 atoms): 4 to 6 s each on 16 vCPUs (AMD EPYC).", "HSE06 band edges of a bulk crystal in our DFT code, 2 runs (6 to 8 atoms): 6 to 10 s each on 16 vCPUs (AMD EPYC).", "r²SCAN+rVV10 relaxation of a slab in our DFT code, 3 runs (72 to 160 atoms): 65 to 385 s each on 16 vCPUs (AMD EPYC, Intel Xeon).", "r²SCAN+rVV10 single point of a slab in our DFT code, 3 runs (72 to 160 atoms): 33 to 327 s each on 16 vCPUs (AMD EPYC)."]}